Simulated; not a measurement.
{"series": "Local modes of v_O–H_i in zircon, ZrSiO₄, by charge", "what_changes": "the charge", "about": "These values are gathered from the members' own records, and the series may have further members that aren't given here. A pair of members is compared in the methods that have both. The methods disagree on it if two put it in opposite orders, each by more than any stated margin, and it's otherwise too close to tell if one is within that margin. Signs are counted likewise. A percentage is null where the mean size is within the margin. Agreement between methods doesn't show that they're right.", "quantities": [{"quantity": "the harmonic wavenumber of the highest local vibrational mode of the defect's light atoms and their neighbours, in cm⁻¹", "methods_and_checks": ["Plane-wave PAW DFT in VASP, by finite displacements, in cells of 64 to 224 sites. Each method relaxes the defect itself, on one fixed lattice. A mode counts as local only outside the host's phonon bands, so a defect with none may still vibrate faster than one whose mode lies in a gap between them. Another method's value is for the mode that is highest in r²SCAN, though it may not be that method's own highest. It's r²SCAN's value times their ratio, which may be from a smaller cell or fewer k-points. A small v is a vacancy. For modes of H, r²SCAN passed a check against 43 measured lines, mostly stretches, in Si, Ge, III–V and II–VI compounds and oxides. Taking the anharmonic fundamental where one is given, it was 3.3% off on average and 12% at worst, and its changes between defects in one host were 15% off, with the right sign in all 61 that were over 3%. Ten of those stretches have only a harmonic value, which was 5% too high on average. With the same anharmonic shifts, HSE06 was about 4% off (mostly too high), PBEsol 6% (mostly too low) and RPBE 3%."], "members": [{"member": "-3", "note": "In r²SCAN it lies 50% above the host's phonon bands. The light atom with the largest share is H (99%), which is nearest to Si at 1.77 Å and Zr at 1.88 Å.", "r²SCAN": 1656.0, "HSE06": 1676.0, "PBEsol": 1591.0, "RPBE": 1611.0}, {"member": "-2", "note": "In r²SCAN it lies 50% above the host's phonon bands. The light atom with the largest share is H (99%), which is nearest to Zr at 1.88 Å and Si at 1.98 Å.", "r²SCAN": 1659.0, "HSE06": 1691.0, "PBEsol": 1588.0, "RPBE": 1614.0}, {"member": "-1", "note": "In r²SCAN it lies 34% above the host's phonon bands. The light atom with the largest share is H (97%), which is nearest to Zr at 1.93 Å and Zr at 2.06 Å.", "r²SCAN": 1484.0, "HSE06": 1515.0, "PBEsol": 1393.0, "RPBE": 1455.0}, {"member": "+1", "note": "In r²SCAN it lies 84% above the host's phonon bands. The light atom with the largest share is H (98%), which is nearest to Si at 1.52 Å and Zr at 2.32 Å. The H is substitutional.", "r²SCAN": 2035.0, "HSE06": 2045.0, "PBEsol": 1956.0, "RPBE": 2037.0}], "agreement": {"margin": 10.0, "all methods": {"on_each_member's_sign": {"agree": 4, "disagree": 0}, "on_each_pair's_order": {"agree": 5, "disagree": 0, "too_close_to_tell": 1}}, "HSE06 against r²SCAN": {"on_each_member's_sign": {"agree": 4, "disagree": 0}, "on_each_pair's_order": {"agree": 5, "disagree": 0, "too_close_to_tell": 1}, "mean_difference": 23.2, "mean_absolute_difference_as_percent_of_the_mean_size": 1.4, "mean_absolute_difference_in_changes_between_members_as_percent_of_their_mean_size": 4.6}, "PBEsol against r²SCAN": {"on_each_member's_sign": {"agree": 4, "disagree": 0}, "on_each_pair's_order": {"agree": 5, "disagree": 0, "too_close_to_tell": 1}, "mean_difference": -76.5, "mean_absolute_difference_as_percent_of_the_mean_size": 4.5, "mean_absolute_difference_in_changes_between_members_as_percent_of_their_mean_size": 5.2}, "RPBE against r²SCAN": {"on_each_member's_sign": {"agree": 4, "disagree": 0}, "on_each_pair's_order": {"agree": 5, "disagree": 0, "too_close_to_tell": 1}, "mean_difference": -29.2, "mean_absolute_difference_as_percent_of_the_mean_size": 1.8, "mean_absolute_difference_in_changes_between_members_as_percent_of_their_mean_size": 9.5}}}]}